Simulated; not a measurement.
{"formula": "Cs6PbS4", "space_group": "P6_3mc", "property": "Bader charges", "method": {"name": "r²SCAN+rVV10, with Bader's analysis of the density", "program": "our DFT code", "known_error": "In our tests on over 100 crystals, our DFT code's and VASP's mean charges of an element differed by 0.01 e in the median, and by about 0.3 e at most, in perchlorates, where our DFT code's match a calculation with all the electrons."}, "notes": ["Sites are numbered by element in the order of the structure's list, and are given only where an element's atoms differ by 0.05 e or more.", "A Bader charge is not an oxidation state: in a salt it's usually smaller, and in an alloy it also counts how the atoms share the space.", "Our own script averages the atoms' charges, and gives any maximum of the density on a bond between two like atoms of a non-metal or metalloid to those atoms.", "The values leave out spin–orbit coupling."], "caution": "The crystal's structure or ground state is in some doubt; see the notes after the results.", "values": {"mean_charges_e": {"Cs": 0.76, "Pb": 0.83, "S": -1.34}, "charges_of_unlike_sites_e": {"S1": -1.3, "S2": -1.36}, "mean_basin_volumes_Å3": {"Cs": 38.4, "Pb": 27.9, "S": 39.6}}, "structure": {"cell": {"a": 11.214, "c": 7.949}, "sites": [["Cs", "6c", 0.1477, 0.8523, 0], ["Cs", "6c", 0.4731, 0.5269, 0.3039], ["Pb", "2b", "1/3", "2/3", 0.6754], ["S", "2b", "1/3", "2/3", 0.0205], ["S", "6c", 0.1898, 0.8102, 0.5804]], "relaxed_in": "r²SCAN+rVV10", "starting_structure": "a guess, made by putting other elements into another crystal's structure, and relaxing or resizing it with learned potentials"}, "ground_state": {"method": "r²SCAN+rVV10", "program": "our DFT code", "energy_above_hull_meV_per_atom": 0, "magnetic_order": "none"}, "notes_on_the_results": {"notes": ["The basins leave out 4% of the cell, where the density is under 0.001 electrons per bohr³.", "The remaining notes are on the crystal's structure and ground state.", "Spin–orbit coupling narrows the gap in r²SCAN+rVV10 little, if at all. In our tests on such compounds of Pb, Bi or Po, that gap was typically 20 to 30% narrower than HSE06's, which may itself be too wide."]}, "run_times": {"this_property": ["Our DFT code, r²SCAN+rVV10 single point with Bader charges (22 atoms, 80 k-points): 35 s on 16 vCPUs (Intel Xeon)."]}}